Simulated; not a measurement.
{"formula": "Zr3IrGa5", "space_group": "P-62m", "property": "plasma frequency and Fermi velocity", "method": {"name": "r²SCAN", "program": "The DFT code and BoltzTraP2 26.3.1", "known_error": "In our tests on 28 metals, its plasma frequencies missed the measured ones by 13% in the median and were mostly too high, most of all in the magnets Fe and FeSn, at 1.7 and 2.6 times the measured."}, "notes": ["BoltzTraP2 interpolated the bands from 126 irreducible k-points. The sums over the Fermi surface are at 300 K, without spin–orbit coupling. The plasma frequency is Drude's, unscreened. All electrons are taken to have one mean free path λ, which isn't calculated. Correlations that make electrons heavier are left out."], "values": {"plasma_frequency_eV": 3.22, "rms_fermi_velocity_1e5_m_per_s": 4.61, "resistivity_times_mean_free_path_1e-16_ohm_m2": 23.1, "lowest_plasma_frequency_eV": 2.94, "highest_plasma_frequency_eV": 3.71, "resistivity_times_mean_free_path_along_best_axis_1e-16_ohm_m2": 14.4, "resistivity_times_mean_free_path_along_worst_axis_1e-16_ohm_m2": 33.0}, "structure": {"cell": {"a": 6.672, "c": 4.045}, "sites": [["Zr", "3f", 0.41, 0, 0], ["Ir", "1a", 0, 0, 0], ["Ga", "2d", "1/3", "2/3", 0.5], ["Ga", "3g", 0.7536, 0, 0.5]], "relaxed_in": "r²SCAN", "starting_structure": "a guess, made by putting other elements into another crystal's structure, and relaxing or resizing it with learned potentials"}, "ground_state": {"method": "r²SCAN", "program": "dft", "energy_above_hull_meV_per_atom": 0, "magnetic_order": "none"}, "notes_on_the_results": {"notes": ["The plasma frequency is 2.94 eV in the ab plane and 3.71 along c, with a root mean square of 3.22. On their own k-mesh, these sums have 0.32 states per eV and atom at the Fermi level.", "The resistivity times λ is 33.0 × 10⁻¹⁶ Ω m² in the ab plane and 14.4 along c, with a harmonic mean of 23.1."]}, "run_times": {"this_property": ["r²SCAN single point with band energies, 2 runs (9 atoms, 360 k-points): 16 s (bands at 56 k-points) and 25 s (bands at 126 k-points) on 4 vCPUs (AMD EPYC).", "r²SCAN single point with band energies (9 atoms, 360 k-points, bands at 320 k-points): 19 s on 16 vCPUs (AMD EPYC).", "BoltzTraP2, band interpolation and Boltzmann transport, 2 runs (9 atoms, 4 bands): 4 s (56 irreducible k-points) and 4 s (126 irreducible k-points) on 4 vCPUs (AMD EPYC).", "Together these used 8.3 vCPU-minutes."]}}